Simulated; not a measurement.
{"reaction": "Ga(C2H5)(CH3O)2 + CH3OH → Ga(CH3O)3 + C2H6", "what": "Protolysis in the gas: the CH3O of CH3OH takes the place of C2H5 on Ga, and that leaves with its H.", "about": "One reaction of two uncharged molecules in the gas. The first is a precursor for atomic layer or chemical vapour deposition, a fragment of one or the product of its earlier exchanges, and the other a co-reactant, etchant, by-product or radical that it may meet. Such reactions run where doses overlap, and are only analogues of those on a surface. The reaction was listed by rule, so the same pair may react faster in another way, and its molecules may never have been made. Each is taken as a monomer, though some, such as BH3 and many of Al's, dimerise. Formulas show which atoms are joined, and no multiple bonds.", "method": {"program": "PySCF 2.15.1, in Gaussian basis sets with density fitting. Elements beyond Kr have scalar-relativistic core potentials, and lighter ones no relativity.", "search": "The learned potential OrbMol-v2 searched each molecule's shapes, conformers and spins. It sought the path from random guesses with the bonds half made, and by drawing the free molecules together, and followed each saddle down on both sides. Isomers of one complex are taken to interconvert freely.", "structures": "The lowest few forms of each molecule and the lowest path's saddles were relaxed in ωB97X-D3(BJ), in def2-TZVP with def2-SVP on C and H. So were that path's intermediates, and the reactants' complex and the deepest one where the potential binds them by over 34 kJ/mol, in one whole spin. That functional also gave the harmonic vibrations (by finite differences), the dipoles, the Mayer bond orders and the Hirshfeld charges, whose free atoms are spherical, spin-restricted Hartree–Fock ones.", "energies": "Single points on those structures in def2-TZVPD, with no counterpoise correction. ωB97M-V is the main method, and each molecule has the spin that is lowest in it. Open shells are unrestricted, and so is a singlet saddle, pair's complex or molecule with a partly filled d shell, where ωB97X-D3(BJ) finds that lower. Those states were tested for stability only in that functional, from which the others start. The d⁰ molecules of Cr, Ru and Os were tested too, unless a doubt says otherwise, but are taken as open shells only where all four functionals prefer that by 8 kJ/mol or more, since exact exchange favours it. Other singlet molecules are restricted and untested. r²SCAN has no exact exchange, and usually puts barriers too low. Spin–orbit coupling is left out, but for the levels of free O, OH and halogen atoms, which are from separate first-order PBE0 runs in our DFT code.", "CCSD(T)": "On restricted Hartree–Fock orbitals with a frozen core, in def2-TZVPP, plus MP2's change on going to def2-QZVPP. It isn't extrapolated to a complete basis. Transition metals' outer s and p shells, and the d shells of Ga to Br and In to I, are correlated in these valence bases with no counterpoise correction, which overbinds their saddles and complexes (by up to 26 kJ/mol, or 39%, in a few tests in MP2).", "thermal_terms": "Ideal gases at 1 bar, of rigid rotors with unscaled harmonic vibrations, each in one conformer. The entropy of modes under about 100 cm⁻¹ is damped by Grimme's formula. All the methods share these terms.", "rates": "Transition-state theory from the free reactants over each saddle, with Eckart's tunnelling. That is in series with their meeting, as hard spheres 5 Å across, and with the products' parting, by detailed balance with such a meeting (or for a single product, with its falling apart at kT/h). They're forward rates, in the limit of high pressure, with any complex in a steady state. An error of 10 kJ/mol changes one eightfold at 300 °C. The shared entropies' error can be tenfold too, and isn't in the spread."}, "known_errors": ["Against measurements on small molecules, ωB97M-V missed three of our five marks. Its reaction enthalpies are off by 7 kJ/mol on average (8%) in 27 cases with no transition metal, which passed, and by 20 (24%) in 14 with one, which missed. Its 16 rates of abstraction are off threefold on average, which passed. Its 12 other rates are off twentyfold, and their changes between like cases by 106%, which missed. The worst are its only two of transition metals: Ti(NMe2)4 with NH3 is ten million times too slow, for no known reason, and Fe(CO)4 with H2, which changes spin, 20,000 times too fast. Its 20 activation energies are off by 7 kJ/mol (42%), which missed. In that order CCSD(T), which lacks that Ti case, is off by 6%, 16%, elevenfold, eightfold and 21%. Four more cases have no calculated rate. Nearly all the rates are of silanes and germanes, and none is of Mo, W, Ru, Rh or Ir, nor of an exchange between centres, a silylation, an addition to an oxo or a transfer of O.", "In 47 random cases with a rate, most of them small, a separate search from other random starts gave one over ten times higher in 1 (2%), by 300,000 times, and over ten times lower in 2.", "DFT refines only the potential's lowest saddle for a stage, unless that fails. "], "molecules": {"Ga(C2H5)(CH3O)2": {"spin": "singlet", "reacting_bonds": ["Ga–C 1.95 Å, order 1.06"], "charges_e": ["Ga +0.60"], "dipole_D": 1.97, "symmetry_number": 1}, "CH3OH": {"spin": "singlet", "reacting_bonds": ["H–O 0.96 Å, order 0.98"], "dipole_D": 1.78, "symmetry_number": 1}, "Ga(CH3O)3": {"spin": "singlet", "reacting_bonds": ["Ga–O 1.77 Å, order 1.11"], "charges_e": ["Ga +0.69"], "dipole_D": 0.0, "symmetry_number": 3}, "C2H6": {"spin": "singlet", "reacting_bonds": ["H–C 1.10 Å, order 0.98"], "dipole_D": 0.0, "symmetry_number": 6}}, "reaction_enthalpy_at_298_K_kJ_mol": {"ωB97M-V": -55.0, "PW6B95-D3(BJ)": -57.8, "PBE0-D3(BJ)": -51.6, "r²SCAN-D4": -60.0, "CCSD(T)": -57.0, "range": "8.4 kJ/mol, 15% of their mean size", "signs": "agree"}, "of_which_zero_point_kJ_mol": 0.3, "reaction_entropy_at_298_K_J_mol_K": -10.9, "ωB97M-V_reaction_free_energy_at_1_bar_kJ_mol": {"100 °C": -50.6, "200 °C": -49.1, "300 °C": -47.4, "400 °C": -45.6}, "paths": [{"whole_spin": "singlet", "tries": 208, "path": "The lowest found. A lower one may exist.", "stages": [{"saddle_between": "the reactants' complex and the products' complex, by descents on the potential, whose saddle is like this one", "imaginary_mode_cm-1": "1452i", "enthalpy_over_the_free_reactants_at_298_K_kJ_mol": {"ωB97M-V": 63.4, "PW6B95-D3(BJ)": 67.0, "PBE0-D3(BJ)": 55.5, "r²SCAN-D4": 44.5, "range": "22.5 kJ/mol, 39% of their mean size", "signs": "agree"}, "of_which_zero_point_kJ_mol": -7.1, "entropy_at_298_K_J_mol_K": -165.9, "parting": ["Ga–C 2.18 Å, order 0.59", "H–O 1.25 Å, order 0.41"], "forming": ["Ga–O 1.95 Å, order 0.60", "H–C 1.43 Å, order 0.41"], "other_bonds_between_the_two": ["Ga–H 1.83 Å, order 0.14"], "charge_on_the_first_reactants_atoms_e": 0.02, "structure_Å": "Ga 0.00 0.00 0.00; C 1.22 -0.07 -1.80; H 1.10 -0.73 -2.68; H 0.63 0.82 -2.09; C 2.69 0.31 -1.57; H 3.30 -0.59 -1.36; H 3.13 0.80 -2.45; H 2.79 0.98 -0.71; C -2.45 -0.23 -1.27; H -2.52 -1.31 -1.07; H -2.01 -0.10 -2.27; H -3.47 0.18 -1.29; O -1.71 0.45 -0.27; C 0.32 1.85 2.05; H 0.46 2.82 1.52; H 0.82 1.93 3.03; H -0.76 1.71 2.22; O 0.91 0.78 1.32; C 1.26 -2.51 0.85; H 2.12 -1.87 1.09; H 1.61 -3.48 0.47; H 0.70 -2.69 1.79; O 0.40 -1.90 -0.11; H 0.92 -1.22 -1.01"}], "lowest_complexes_found": [{"what": "the reactants' complex", "enthalpy_over_the_free_reactants_at_298_K_kJ_mol": {"ωB97M-V": -68.8, "PW6B95-D3(BJ)": -62.3, "PBE0-D3(BJ)": -64.3, "r²SCAN-D4": -68.7, "range": "6.5 kJ/mol, 10% of their mean size", "signs": "agree"}, "entropy_at_298_K_J_mol_K": -161.8, "parting": ["Ga–C 1.96 Å, order 1.04", "H–O 0.98 Å, order 0.91"], "forming": ["Ga–O 2.11 Å, order 0.38", "H–C 3.69 Å, order 0.00"], "charge_on_the_first_reactants_atoms_e": -0.2}]}], "rates": {"°C": [100, 200, 300, 400], "log10_rate_constant_cm3_per_molecule_and_s": {"ωB97M-V": [-23.3, -21.6, -20.4, -19.5], "PW6B95-D3(BJ)": [-23.8, -22.0, -20.7, -19.8], "PBE0-D3(BJ)": [-22.2, -20.7, -19.7, -18.9], "r²SCAN-D4": [-20.7, -19.5, -18.7, -18.0], "range": [3.1, 2.5, 2.0, 1.8]}, "ωB97M-V_log10_chance_per_collision": [-13.9, -12.3, -11.1, -10.3], "ωB97M-V_limited_at_300_°C_by": "a saddle", "ωB97M-V_tunnelling_factor_at_the_highest_saddle": [5.1, 2.5, 1.8, 1.5]}, "run_times": ["search over shapes, conformers and spins, with the learned potential OrbMol-v2, 4 runs (6 to 18 atoms): 12 to 65 s each on 4 vCPUs (AMD EPYC).", "ωB97X-D3(BJ) relaxations and vibrations, and single points in four functionals, in PySCF, 2 runs (16 to 18 atoms): 510 to 746 s each on 8 vCPUs (AMD EPYC).", "ωB97X-D3(BJ) relaxations and vibrations, and single points in four functionals, in PySCF, 2 runs (6 to 8 atoms): 31 to 34 s each on 4 vCPUs (AMD EPYC).", "search for a reaction's path, with the learned potential OrbMol-v2, 2 runs (24 atoms): 981 to 1,011 s each on 16 vCPUs (AMD EPYC, Intel Xeon).", "ωB97X-D3(BJ) saddle search and vibrations, and single points in four functionals, in PySCF (24 atoms): 2,454 s on 8 vCPUs (AMD EPYC).", "ωB97X-D3(BJ) relaxation of a complex, its vibrations, and single points in four functionals, in PySCF (24 atoms): 2,208 s on 8 vCPUs (AMD EPYC).", "CCSD(T) in a triple-zeta basis, and MP2 in that and a quadruple-zeta one, in PySCF (18 atoms): 4,453 s on 32 vCPUs (AMD EPYC).", "CCSD(T) in a triple-zeta basis, and MP2 in that and a quadruple-zeta one, in PySCF, 2 runs (6 to 8 atoms): 21 to 32 s each on 4 vCPUs (AMD EPYC, Intel Xeon).", "CCSD(T) in a triple-zeta basis, and MP2 in that and a quadruple-zeta one, in PySCF (16 atoms): 3,543 s on 16 vCPUs (Intel Xeon)."]}